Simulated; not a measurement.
{"series": "Thermal ALD from TiCl4 and SiH4 and then H2", "what_changes": "the film or its face", "about": "These values are gathered from the members' own records, and the series may have further members that aren't given here. A pair of members is compared in the methods that have both. The methods disagree on it if two put it in opposite orders, each by more than any stated margin, and it's otherwise too close to tell if one is within that margin. Signs are counted likewise. A percentage is null where the mean size is within the margin. Agreement between methods doesn't show that they're right.", "quantities": [{"quantity": "the lowest temperature at which the film grows, limited or not, in K", "methods_and_checks": ["Our own mean-field simulations of thermal ALD on one face of the film, every 25 °C from 50 to 650 °C, with rate constants from plane-wave DFT: rev-vdW-DF2's structures and vibrations, and each functional's single points. The model has only the film's own surface and buries free carbon only where a quantity says so, so it can miss the decomposition that ends a real window. It assumes that by-products never return, so that an uphill cycle can run, that a dose of Si or B limits itself, and that just one layer of a compound film can react in a cycle, and mixes freely. It also assumes that H and a co-reactant's own species don't crowd the precursor's, though in DFT's layers they do. Many windows rest on that, so a note gives rev-vdW-DF2's value with shared crowding where it differs. Each cycle has its own list of steps, whose choice can change a carbon-bearing precursor's growth hundreds of times, and decide whether there is any. A full layer can jam, since a step's products need their whole size in it, which can give a false lack of growth. Growth can be very sensitive to those sizes: making one residue 7% smaller cut one cycle's a hundredfold, and giving fragments that differ only in H their own sizes, in place of one, moved some onsets by over 200 K, in several functionals alike. Growth counts as the film's where it's near its composition, the precursor doesn't go on depositing with its residues, and no one foreign solid stays favoured, with over one atom a nm² of its foreign elements on the face, through all the doses (in unlimited growth, the precursor's) of the last cycle, or of most of the last ones where they swing. One usually is after some dose, so a real film may be impure. Growth doesn't count as self-limited where a longer dose of the precursor, or of a co-reactant with Al or Zn, was found to raise the deposit steeply, to several layers. All four functionals put every checked deposition from a halide, a carbonyl or RuO4 too far uphill, by about half of its enthalpy's mean size, so a lack of growth, or etching, may be false even where they agree. This model missed our pass mark against published processes (70% of each outcome right, and temperatures within 50 K, better than guessing their median and 75% in order). So did an earlier version, whose cases guided its changes. It ran at its own doses, on flat faces, and is fitted to no case, but wasn't built blind to any. Growth counted, self-limited or not, at any temperature that the paper tried, unless one foreign solid stayed favoured. The figures are rev-vdW-DF2's. Its new cases are too few for a pass. Of 6 processes that grew the metal, it grew it in 3, but all of those are just old cases with one more dose. In 6 that grew an oxide or a nitride, it grew no metal, but nothing else either. For 7 precursors, its temperatures of decomposition were a mean 219 K from the published ones (42% of the absolute temperature; +162 K with its sign), or 120 K (23%; +40 K) if their carbon can become graphite, against 85 K for guessing their median. Many of the published ones are only upper bounds, and one is disputed. On the old cases, which are no test of the changes, it grew the metal in 19 of the 24 that did (RPBE in 4, and rev-vdW-DF2 in 2 if every adsorbate crowds every other), and wrongly in 3 of the 11 that didn't. It was off by 78 K (16%; +58 K) in 18 lowest reported temperatures of growth, against 47 K for guessing, and by 267 K (50%; +255 K) in 8 of decomposition, or 126 K (24%; +37 K) with graphite, against 86 K. Temperatures outside 50 to 650 °C count as those ends, and without graphite 9 of the 15 precursors didn't decompose below 650 °C. Most of the processes that grew the metal burn the ligands of Ru, Rh or Ir, and none confirms the model's growth from a chloride, or of a silicide or an aluminide. The model also missed our pass mark on published processes for Co, Cu, Ni, Pt, W and four nitrides, with no silicide or aluminide among them. They were listed beforehand, but the model was then changed after runs on closely related cycles, and a few weren't calculated. In rev-vdW-DF2 it grew the metal in 13 of 15 that did (7 if every adsorbate crowds every other, and 4 in RPBE), though two of those were only a Cu precursor's own decomposition. The count stayed at 13 until more of nitrogen's steps were added, which made it 14, but that came after these results had been seen, so the gain is no test. It grew the metal in just 2 of 12 more that had been set aside as poorer tests. It grew a conducting nitride in 2 of 10 that did, and only from 450 °C. Of 28 that gave an oxide, another nitride or nothing, it wrongly grew the conductor in 11 (4 with that crowding), and nothing in 14. With O₂ or O₃ as the only co-reactant, all 12 processes of Co, Cu, Ni and W really gave oxides, but it gave the metal in 7. It was off by a mean 122 K (23% of the absolute temperature; +89 K with its sign) in 11 lowest reported temperatures of growth, most of all on the nitrides, against 79 K for guessing their median. In 11 temperatures of decomposition, many only bounds and none on Cu or Ni, it was off by 264 K (51%; +264 K), or 135 K (26%; +84 K) with graphite, against 66 K. Those figures count as 650 °C the 2 that didn't grow below that, and the 7 that didn't decompose (1 with graphite)."], "members": [{"member": "C49-TiSi₂(021)", "note": "None up to 923 K in RPBE. With shared crowding, 648 K. ", "rev-vdW-DF2": 523.0, "r²SCAN+rVV10": 623.0, "optB88-vdW": 523.0}, {"member": "C54-TiSi₂(111)", "note": "None up to 923 K in RPBE. With shared crowding, none. Near or below the simulated amounts of Si*, DFT's layers rebuild the face or react, so their saturation is unsure, and a real face may go on reacting.", "rev-vdW-DF2": 523.0, "r²SCAN+rVV10": 548.0, "optB88-vdW": 523.0}, {"member": "C54-TiSi₂(131)", "note": "Near or below the simulated amounts of Si*, DFT's layers rebuild the face or react, so their saturation is unsure, and a real face may go on reacting.", "rev-vdW-DF2": 673.0, "r²SCAN+rVV10": 698.0, "optB88-vdW": 673.0, "RPBE": 598.0}, {"member": "TiSi(210)", "note": "None up to 923 K in rev-vdW-DF2, r²SCAN+rVV10, optB88-vdW and RPBE. TiCl3 leaves as fast as its vapour pressure in the model allows at 200 °C in r²SCAN+rVV10. That rate is an upper bound, and the pressure can be several powers of ten off, so any etching, onset or end of growth there is unsure."}, {"member": "Ti₅Si₃(0001)", "note": "None up to 923 K in rev-vdW-DF2, r²SCAN+rVV10 and optB88-vdW. In r²SCAN+rVV10 it may lie at a temperature above 673 K whose equations couldn't be integrated. TiCl3 leaves as fast as its vapour pressure in the model allows at 200 °C in rev-vdW-DF2; 225 °C in optB88-vdW. That rate is an upper bound, and the pressure can be several powers of ten off, so any etching, onset or end of growth there is unsure. Up to 400 °C the film is etched as TiCl3 in only some functionals (325 to 400 °C in RPBE), so that may be their error.", "RPBE": 473.0}], "agreement": {"all methods but RPBE": {"on_each_member's_sign": {"agree": 3, "disagree": 0}, "on_each_pair's_order": {"agree": 2, "disagree": 0, "too_close_to_tell": 1}}, "all methods": {"on_each_member's_sign": {"agree": 3, "disagree": 0}, "on_each_pair's_order": {"agree": 2, "disagree": 0, "too_close_to_tell": 1}}, "r²SCAN+rVV10 against rev-vdW-DF2": {"on_each_member's_sign": {"agree": 3, "disagree": 0}, "on_each_pair's_order": {"agree": 2, "disagree": 0, "too_close_to_tell": 1}, "mean_difference": 50.0, "mean_absolute_difference_as_percent_of_the_mean_size": 8.7, "mean_absolute_difference_in_changes_between_members_as_percent_of_their_mean_size": 50.0}, "optB88-vdW against rev-vdW-DF2": {"on_each_member's_sign": {"agree": 3, "disagree": 0}, "on_each_pair's_order": {"agree": 2, "disagree": 0, "too_close_to_tell": 1}, "mean_difference": 0.0, "mean_absolute_difference_as_percent_of_the_mean_size": 0.0, "mean_absolute_difference_in_changes_between_members_as_percent_of_their_mean_size": 0.0}}}, {"quantity": "the width of the film's window of self-limited growth up to 400 °C, in K (25 for each temperature in it)", "methods_and_checks": ["Our own mean-field simulations of thermal ALD on one face of the film, every 25 °C from 50 to 650 °C, with rate constants from plane-wave DFT: rev-vdW-DF2's structures and vibrations, and each functional's single points. The model has only the film's own surface and buries free carbon only where a quantity says so, so it can miss the decomposition that ends a real window. It assumes that by-products never return, so that an uphill cycle can run, that a dose of Si or B limits itself, and that just one layer of a compound film can react in a cycle, and mixes freely. It also assumes that H and a co-reactant's own species don't crowd the precursor's, though in DFT's layers they do. Many windows rest on that, so a note gives rev-vdW-DF2's value with shared crowding where it differs. Each cycle has its own list of steps, whose choice can change a carbon-bearing precursor's growth hundreds of times, and decide whether there is any. A full layer can jam, since a step's products need their whole size in it, which can give a false lack of growth. Growth can be very sensitive to those sizes: making one residue 7% smaller cut one cycle's a hundredfold, and giving fragments that differ only in H their own sizes, in place of one, moved some onsets by over 200 K, in several functionals alike. Growth counts as the film's where it's near its composition, the precursor doesn't go on depositing with its residues, and no one foreign solid stays favoured, with over one atom a nm² of its foreign elements on the face, through all the doses (in unlimited growth, the precursor's) of the last cycle, or of most of the last ones where they swing. One usually is after some dose, so a real film may be impure. Growth doesn't count as self-limited where a longer dose of the precursor, or of a co-reactant with Al or Zn, was found to raise the deposit steeply, to several layers. All four functionals put every checked deposition from a halide, a carbonyl or RuO4 too far uphill, by about half of its enthalpy's mean size, so a lack of growth, or etching, may be false even where they agree. This model missed our pass mark against published processes (70% of each outcome right, and temperatures within 50 K, better than guessing their median and 75% in order). So did an earlier version, whose cases guided its changes. It ran at its own doses, on flat faces, and is fitted to no case, but wasn't built blind to any. Growth counted, self-limited or not, at any temperature that the paper tried, unless one foreign solid stayed favoured. The figures are rev-vdW-DF2's. Its new cases are too few for a pass. Of 6 processes that grew the metal, it grew it in 3, but all of those are just old cases with one more dose. In 6 that grew an oxide or a nitride, it grew no metal, but nothing else either. For 7 precursors, its temperatures of decomposition were a mean 219 K from the published ones (42% of the absolute temperature; +162 K with its sign), or 120 K (23%; +40 K) if their carbon can become graphite, against 85 K for guessing their median. Many of the published ones are only upper bounds, and one is disputed. On the old cases, which are no test of the changes, it grew the metal in 19 of the 24 that did (RPBE in 4, and rev-vdW-DF2 in 2 if every adsorbate crowds every other), and wrongly in 3 of the 11 that didn't. It was off by 78 K (16%; +58 K) in 18 lowest reported temperatures of growth, against 47 K for guessing, and by 267 K (50%; +255 K) in 8 of decomposition, or 126 K (24%; +37 K) with graphite, against 86 K. Temperatures outside 50 to 650 °C count as those ends, and without graphite 9 of the 15 precursors didn't decompose below 650 °C. Most of the processes that grew the metal burn the ligands of Ru, Rh or Ir, and none confirms the model's growth from a chloride, or of a silicide or an aluminide. The model also missed our pass mark on published processes for Co, Cu, Ni, Pt, W and four nitrides, with no silicide or aluminide among them. They were listed beforehand, but the model was then changed after runs on closely related cycles, and a few weren't calculated. In rev-vdW-DF2 it grew the metal in 13 of 15 that did (7 if every adsorbate crowds every other, and 4 in RPBE), though two of those were only a Cu precursor's own decomposition. The count stayed at 13 until more of nitrogen's steps were added, which made it 14, but that came after these results had been seen, so the gain is no test. It grew the metal in just 2 of 12 more that had been set aside as poorer tests. It grew a conducting nitride in 2 of 10 that did, and only from 450 °C. Of 28 that gave an oxide, another nitride or nothing, it wrongly grew the conductor in 11 (4 with that crowding), and nothing in 14. With O₂ or O₃ as the only co-reactant, all 12 processes of Co, Cu, Ni and W really gave oxides, but it gave the metal in 7. It was off by a mean 122 K (23% of the absolute temperature; +89 K with its sign) in 11 lowest reported temperatures of growth, most of all on the nitrides, against 79 K for guessing their median. In 11 temperatures of decomposition, many only bounds and none on Cu or Ni, it was off by 264 K (51%; +264 K), or 135 K (26%; +84 K) with graphite, against 66 K. Those figures count as 650 °C the 2 that didn't grow below that, and the 7 that didn't decompose (1 with graphite)."], "members": [{"member": "C49-TiSi₂(021)", "note": "With shared crowding, 50 K. ", "RPBE": 0.0}, {"member": "C54-TiSi₂(111)", "note": "With shared crowding, 0 K. Near or below the simulated amounts of Si*, DFT's layers rebuild the face or react, so their saturation is unsure, and a real face may go on reacting.", "RPBE": 0.0}, {"member": "C54-TiSi₂(131)", "note": "Near or below the simulated amounts of Si*, DFT's layers rebuild the face or react, so their saturation is unsure, and a real face may go on reacting.", "r²SCAN+rVV10": 0.0}, {"member": "TiSi(210)", "note": "TiCl3 leaves as fast as its vapour pressure in the model allows at 200 °C in r²SCAN+rVV10. That rate is an upper bound, and the pressure can be several powers of ten off, so any etching, onset or end of growth there is unsure.", "rev-vdW-DF2": 0.0, "r²SCAN+rVV10": 0.0, "optB88-vdW": 0.0, "RPBE": 0.0}, {"member": "Ti₅Si₃(0001)", "note": "TiCl3 leaves as fast as its vapour pressure in the model allows at 200 °C in rev-vdW-DF2; 225 °C in optB88-vdW. That rate is an upper bound, and the pressure can be several powers of ten off, so any etching, onset or end of growth there is unsure. Up to 400 °C the film is etched as TiCl3 in only some functionals (325 to 400 °C in RPBE), so that may be their error.", "rev-vdW-DF2": 0.0, "r²SCAN+rVV10": 0.0, "optB88-vdW": 0.0}]}]}